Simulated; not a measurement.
{"formula": "YAu2Zn", "space_group": "Fm-3m", "property": "Bader charges", "method": {"name": "r²SCAN, with Bader's analysis of the density", "program": "our DFT code", "known_error": "In our tests on over 100 crystals, our DFT code's and VASP's mean charges of an element differed by 0.01 e in the median, and by about 0.3 e at most, in perchlorates, where our DFT code's match a calculation with all the electrons."}, "notes": ["A Bader charge is not an oxidation state: in a salt it's usually smaller, and in an alloy it also counts how the atoms share the space.", "Our own script averages the atoms' charges, and gives any maximum of the density on a bond between two like atoms of a non-metal or metalloid to those atoms.", "Electrons between the atoms, as in an electride, count as an atom's unless the density has a maximum there.", "The values leave out spin–orbit coupling."], "structure": {"cell": {"a": 6.781}, "sites": [["Y", "4a", 0, 0, 0], ["Au", "8c", 0.25, 0.25, 0.25], ["Zn", "4b", 0.5, 0.5, 0.5]], "relaxed_in": "r²SCAN", "starting_structure": "a guess, made by putting other elements into another crystal's structure, and relaxing or resizing it with learned potentials"}, "values": {"mean_charges_e": {"Y": 1.81, "Au": -1.05, "Zn": 0.3}, "mean_basin_volumes_Å3": {"Y": 13.9, "Au": 24.6, "Zn": 15.0}}, "ground_state": {"method": "r²SCAN", "program": "our DFT code", "energy_above_hull_meV_per_atom": 73, "magnetic_order": "none"}, "run_times": {"this_property": ["Our DFT code, r²SCAN single point with Bader charges (4 atoms, 14×14×14 k-mesh): 12 s on 4 vCPUs (Intel Xeon)."]}}